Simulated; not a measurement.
{"series": "Wet etching by HF₂⁻, with 6 further water molecules: Si–NHSiH₃, with NH₂ or OH on the centre", "what_changes": "the number of OH groups on the centre", "about": "These values are gathered from the members' own records, and the series may have further members that aren't given here. A pair of members is compared in the methods that have both. The methods disagree on it if two put it in opposite orders, each by more than any stated margin, and it's otherwise too close to tell if one is within that margin. Signs are counted likewise. A percentage is null where the mean size is within the margin. Agreement between methods doesn't show that they're right.", "quantities": [{"quantity": "the free-energy barrier at 25 °C, in kJ/mol, as the largest rise from the separate reactants, their complex or an intermediate", "methods_and_checks": ["Each cluster is a free molecule, whose name gives the bond that breaks after a dash, or as atoms 1 and 2 of its SMILES, and one step's rate isn't a film's etch rate. The functionals' values are def2-TZVPD single points by PySCF 2.15.1, in SMD water unless another continuum is named, on B3LYP-D4's structures, which a learned potential proposed, and with B3LYP-D4's vibrations. Any CCSD(T) is Psi4 1.11's DLPNO, with MP2's correction to the basis limit and ωB97M-V's solvation. The separate reactants are the cluster alone, and the etchant with its waters, each at 1 mol/L but for water, which is pure. Every method's barrier is along the path whose top is the lowest found by ωB97M-V, though it may start from a minimum beside that path, and every method's highest free energy is on that same path, which needn't be the lowest by the other methods. These calculations missed their check against measurements. ωB97M-V's barriers are 13 kJ/mol (17%) off on average for molecules in water, and order 49 of 53 clearly different pairs rightly, but its differences are about as far off as the measured ones are large. Against films' etch rates it's 27 kJ/mol (30%) off for Si, Ge and their compounds, and 44 (54%) too low for metals' oxides. It orders only 24 of 35 clear pairs of films rightly, and wrongly makes nitride faster than silica in dilute HF, and Ge slower than Si in H₂O₂."]}, {"quantity": "the path's highest free energy above the separate reactants at 25 °C, in kJ/mol", "methods_and_checks": ["Each cluster is a free molecule, whose name gives the bond that breaks after a dash, or as atoms 1 and 2 of its SMILES, and one step's rate isn't a film's etch rate. The functionals' values are def2-TZVPD single points by PySCF 2.15.1, in SMD water unless another continuum is named, on B3LYP-D4's structures, which a learned potential proposed, and with B3LYP-D4's vibrations. Any CCSD(T) is Psi4 1.11's DLPNO, with MP2's correction to the basis limit and ωB97M-V's solvation. The separate reactants are the cluster alone, and the etchant with its waters, each at 1 mol/L but for water, which is pure. Every method's barrier is along the path whose top is the lowest found by ωB97M-V, though it may start from a minimum beside that path, and every method's highest free energy is on that same path, which needn't be the lowest by the other methods. These calculations missed their check against measurements. ωB97M-V's barriers are 13 kJ/mol (17%) off on average for molecules in water, and order 49 of 53 clearly different pairs rightly, but its differences are about as far off as the measured ones are large. Against films' etch rates it's 27 kJ/mol (30%) off for Si, Ge and their compounds, and 44 (54%) too low for metals' oxides. It orders only 24 of 35 clear pairs of films rightly, and wrongly makes nitride faster than silica in dilute HF, and Ge slower than Si in H₂O₂."], "members": [{"member": "Si(NH₂)₂(OH)–NHSiH₃", "ωB97M-V": 38.4, "PBE0-D3(BJ)": 26.8, "r²SCAN-D4": 16.4, "LC-ωPBE-D3(BJ)": 29.1, "ωB97M-V in C-PCM": 50.2}, {"member": "Si(OH)₃–NHSiH₃", "ωB97M-V": 54.4, "PBE0-D3(BJ)": 55.0, "r²SCAN-D4": 46.0, "LC-ωPBE-D3(BJ)": 54.7, "ωB97M-V in C-PCM": 59.6}], "agreement": {"margin": 4.0, "all methods": {"on_each_member's_sign": {"agree": 2, "disagree": 0}, "on_each_pair's_order": {"agree": 1, "disagree": 0}}, "PBE0-D3(BJ) against ωB97M-V": {"on_each_member's_sign": {"agree": 2, "disagree": 0}, "on_each_pair's_order": {"agree": 1, "disagree": 0}, "mean_difference": -5.5, "mean_absolute_difference_as_percent_of_the_mean_size": 13.1, "mean_absolute_difference_in_changes_between_members_as_percent_of_their_mean_size": 76.2}, "r²SCAN-D4 against ωB97M-V": {"on_each_member's_sign": {"agree": 2, "disagree": 0}, "on_each_pair's_order": {"agree": 1, "disagree": 0}, "mean_difference": -15.2, "mean_absolute_difference_as_percent_of_the_mean_size": 32.8, "mean_absolute_difference_in_changes_between_members_as_percent_of_their_mean_size": 85.0}, "LC-ωPBE-D3(BJ) against ωB97M-V": {"on_each_member's_sign": {"agree": 2, "disagree": 0}, "on_each_pair's_order": {"agree": 1, "disagree": 0}, "mean_difference": -4.5, "mean_absolute_difference_as_percent_of_the_mean_size": 10.3, "mean_absolute_difference_in_changes_between_members_as_percent_of_their_mean_size": 60.0}, "ωB97M-V in C-PCM against ωB97M-V": {"on_each_member's_sign": {"agree": 2, "disagree": 0}, "on_each_pair's_order": {"agree": 1, "disagree": 0}, "mean_difference": 8.5, "mean_absolute_difference_as_percent_of_the_mean_size": 18.3, "mean_absolute_difference_in_changes_between_members_as_percent_of_their_mean_size": 41.3}}}]}